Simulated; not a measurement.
{"material": "Imm2 Cu₂GeTe₃(121) on P3₁21 GaPO₄(10-10)", "family": "metals on semiconductors and insulators", "design": {"substrate": "GaPO4", "film": "Cu2GeTe3", "fit": 1}, "method": "One abrupt interface between two stoichiometric slabs in vacuum, at 0 K, with the film strained to the substrate. Indices are on the axes of each space group's standard setting. Each crystal was relaxed beforehand in r²SCAN+rVV10 in VASP. The learned potential PET-MAD ranked its faces and endings, and with D3 chose the arrangement, and but for magnetic metals and some other magnets set the film's thinning and inner displacements and each slab's far face, which DFT holds as they are. r²SCAN+rVV10 in our DFT code (PAW, 480 eV, dipole correction) relaxed up to 6 Å on each side of the interface, and the same atoms of each slab alone, for up to three pairs of endings. The values are those of the pair with the highest work of separation less the cost of its two cuts, which is the potential's less what the bare slabs gain in DFT. That pair's bare substrate is then looked up in a table, made once beforehand, of the slabs that this library's calculations relaxed for the same cut of that face. The lowest in the same cell and on the same k-mesh is taken, unless one on another mesh, or in a smaller cell that tiles this one, is clearly lower. Any with more paired anions is passed over. The table's slab is run as it stands, in this cell and on this k-mesh, and here it's 0.23 J/m² lower than the search's own. So the work of separation, the substrate's bare levels and the dipole are that slab's. The bare film is the search's own, and may not be its lowest. The film is then joined to that slab again, as it is wherever under 0.5 J/m² of work is left. On that build the new cell ends 0.16 J/m² above the first, so the first is reported, with none of its values from that build. The field that carries the joined cell's band edges to the interface is still fitted with the search's own slab. Band edges are those of the unstrained bulk crystals in HSE06, plus any spin–orbit shift, lined up by the atoms' potentials in each slab's middle, and followed to the interface along any field there. The spin–orbit shifts of GaPO₄ are from r²SCAN in VASP.", "check_against_measurements": {"summary": "The barriers were compared with published measurements on 249 pairs, whatever face was measured and with a pair's two barriers related by its measured gap, and were 0.45 eV off for electrons and 0.53 for holes (root mean square), with the largest misses on wide gaps. Their differences between two substrates under one metal beat predicting none, though for electrons only narrowly without the gaps of over 5 eV, but those between two metals on one substrate didn't: they were 0.44 eV off against 0.38, though 70% of those measured at 0.2 eV or more had the right sign. The works were compared with those of 62 pairs, mostly from liquid drops on ceramics or glass and then raised by 28% (the median by which the solid metals' calculated surface energies exceed their liquids' measured surface tensions), and were 0.76 J/m² too high on average, most of all on nitrides, SiC and diamond, and their differences were worse than predicting none (1.04 against 0.54 J/m²). The dipole is unchecked. Where two metals' barriers were calculated to differ by 0.65 eV or more, the measured difference was typically a third of that, so a ranking of metals is the calculation's, and may not hold in real contacts. The 25 electron barriers that were calculated at 0.6 eV or less, with 1.5 eV or more for holes, were 0.5 eV too low on average. About a fifth of the library was added after this comparison: most of its magnets, ordered alloys and semimetals, every crystal of over 24 atoms, and those with Pr, Nd or a noble gas. Eleven electron barriers with those metals, seven of them Cr's, were then 0.77 eV off, or 0.43 without Cr on BN, which was 2.2 eV too low. Three more were stopped unfinished.", "properties": {"electron barrier": {"bar": "missed, with an error in a change of substrate of 0.63 eV, against a bar of 0.40 and 1.31 for predicting no change", "least_change_taken_as_resolved": "0.65 eV"}, "hole barrier": {"bar": "missed, with an error in a change of substrate of 0.80 eV, against a bar of 0.40 and 1.71 for predicting no change", "least_change_taken_as_resolved": "0.8 eV"}}, "failed": {"a barrier's change between two metals on one substrate": "an error of 0.44 eV, against a bar of 0.40 and 0.38 for predicting no change", "work of separation": "an error in a change of 1.04 J/m², against a bar of 0.45 and 0.54 for predicting no change"}}, "known_limit": "Against measurements of liquid metals on crystals with a gap, this method's works of separation did worse than predicting no change. They are those of ideal, clean faces, and can be many times the measured ones, above all on diamond, SiC and nitrides.", "warnings": ["Nothing tests how far the two crystals would react in time, or whether this interface could be grown. Other faces, endings or oxygen contents can give very different values."], "caution": "Some of these results are doubtful; see the notes after them.", "substrate": {"formula": "GaPO4", "space_group": "P3_121", "lattice_lengths_A": [4.842, 4.842, 11.032], "face": "(10-10)", "cells_in_the_ending": 1, "outer_planes_before_relaxing": "O, PO at 1.3 Å, GaO at 1.9 Å, O₂ at 2.4 Å", "on_the_relaxed_bare_face": "each element's outermost atom lies at a depth of 0.0 Å for O, 0.9 Å for P and 1.4 Å for Ga", "hse06_gap_eV": 6.71, "r2scan_rvv10_gap_without_spin_orbit_coupling_eV": 5.38, "spin_orbit_coupling_included": true, "bare_ionisation_energy_eV": 10.14, "bare_electron_affinity_eV": 3.42}, "film": {"formula": "Cu2GeTe3", "space_group": "Imm2", "lattice_lengths_A": [4.28, 12.592, 5.886], "face": "(121)", "cells_in_the_ending": 1, "outer_planes_before_relaxing": "Te, Ge at 0.3 Å, CuTe at 1.1 Å, CuTe at 2.2 Å", "on_the_relaxed_bare_face": "each element's outermost atom lies at a depth of 0.0 Å for Te, 1.4 Å for Ge and 1.6 Å for Cu", "note": "The lattice lengths are the unstrained crystal's, and the bare levels the strained film's.", "bare_work_function_eV": 4.43}, "fit": "2 cells of Cu₂GeTe₃(121) on 2 of GaPO₄(10-10), with [3-1-1] along [1-210], in 106.8 Å² and 228 atoms; the film is strained by +2.4% and −0.2% in the plane and −1.0% along its normal", "values": {"electron_barrier_eV": 1.68, "hole_barrier_eV": 5.03, "work_of_separation_J_per_m2": 0.38, "shortest_distance_across_A": 1.85, "interface_dipole_eV": -0.68}, "standard_errors": {}, "definitions": {"electron_barrier_eV": "The substrate's conduction edge less the Fermi level.", "hole_barrier_eV": "The Fermi level less the substrate's valence edge.", "work_of_separation_J_per_m2": "The energy to part the interface into two relaxed slabs, with the film still strained.", "shortest_distance_across_A": "The shortest distance between an atom of the substrate and one of the film.", "interface_dipole_eV": "How far joining raises the film's levels against the substrate's, from where a common vacuum level puts them."}, "search": ["the learned potential PET-MAD, with D3's dispersion, relaxed 32 placings, and has a work of separation of 0.68 J/m² for this one, against its own bare slabs", "GaPO₄ ends, before relaxing and in one cell of its face, in O, PO at 1.3 Å, GaO at 1.9 Å, O₂ at 2.4 Å", "Cu₂GeTe₃ ends, before relaxing and in one cell of its face, in Te, Ge at 0.3 Å, CuTe at 1.1 Å, CuTe at 2.2 Å"], "other_endings": [], "bonding": "shortest distance across 1.85 Å (Ge–O, the film's atom first); contacts within 1.17 times their covalent radii and 0.7 Å of both atoms' shortest: Ge–O 0.9 per nm² at 1.85 Å, Cu–O 0.9 per nm² at 2.04 Å, Te–Ga 1.9 per nm² at 2.59 Å", "structure": {"cell_A": [[9.685, 0.0, 0.0], [0.0, 11.032, 0.0], [0.0, 0.0, 50.4]], "symbols": "O O P Ga O O O O Ga P O O O O O O P Ga Ga P O O O O O O Ga P O O O O O O P Ga Ga P O O O O O O Ga P O O O O O O P Ga Ga P O O O O O O Ga P O O O O O O P Ga Ga P O O O O O O Ga P O O O O Ga P O O O O P Ga O O O O Ga P O O O O O O P Ga Ga P O O O O O O Ga P O O O O O O P Ga Ga P O O O O O O Ga P O O O O O O P Ga Ga P O O O O O O Ga P O O O O O O P Ga Ga P O O O O O O Ga P O O O O Ga P O O Cu Te Cu Te Ge Te Cu Te Cu Te Ge Te Cu Te Cu Te Ge Te Cu Te Cu Te Ge Te Cu Te Cu Te Ge Te Cu Te Cu Te Ge Te Cu Te Cu Te Ge Te Cu Te Cu Te Ge Te", "substrate_atoms": 180, "positions_from_the_learned_potential_A": [[4.49, 2.23, 7.48], [2.36, 1.4, 8.61], [3.86, 1.83, 8.72], [1.39, 0.32, 9.6], [4.49, 0.61, 9.51], [3.91, 2.98, 9.83], [3.6, 8.83, 9.8], [1.82, 10.3, 10.94], [3.43, 2.83, 11.51], [2.81, 9.06, 11.0], [1.91, 7.86, 11.42], [1.74, 2.09, 11.67], [3.68, 9.45, 12.28], [3.67, 4.29, 12.49], [4.41, 1.42, 12.7], [4.3, 6.68, 12.81], [1.09, 1.75, 13.03], [1.13, 7.38, 12.95], [3.42, 10.82, 13.38], [3.52, 5.52, 13.4], [1.77, 0.55, 13.67], [2.06, 5.91, 13.58], [1.19, 2.98, 13.92], [1.15, 8.8, 14.14], [4.08, 5.12, 14.78], [4.19, 10.4, 14.97], [0.23, 3.68, 15.31], [0.24, 9.19, 15.31], [4.19, 7.99, 15.64], [4.08, 2.23, 15.83], [1.14, 9.59, 16.48], [1.25, 4.31, 16.68], [2.05, 1.45, 17.0], [1.82, 6.72, 17.01], [3.51, 1.84, 17.2], [3.52, 7.35, 17.21], [1.1, 0.0, 17.6], [1.09, 5.52, 17.61], [4.24, 0.63, 17.8], [4.47, 5.91, 17.8], [3.67, 3.04, 18.13], [3.56, 8.8, 18.33], [1.66, 5.12, 18.98], [1.77, 10.4, 19.17], [2.65, 3.68, 19.5], [2.66, 9.19, 19.5], [1.77, 7.99, 19.83], [1.66, 2.23, 20.02], [3.56, 9.59, 20.67], [3.67, 4.31, 20.87], [4.47, 1.45, 21.2], [4.24, 6.72, 21.2], [1.09, 1.84, 21.39], [1.1, 7.35, 21.4], [3.52, 0.0, 21.8], [3.51, 5.52, 21.8], [1.82, 0.63, 21.99], [2.05, 5.91, 22.0], [1.25, 3.04, 22.33], [1.14, 8.8, 22.52], [4.08, 5.12, 23.17], [4.19, 10.4, 23.36], [0.23, 3.68, 23.69], [0.24, 9.19, 23.69], [4.19, 7.99, 24.03], [4.08, 2.23, 24.22], [1.12, 9.57, 24.91], [1.21, 4.41, 25.03], [2.07, 1.46, 25.46], [1.72, 6.87, 25.25], [3.56, 1.78, 25.58], [3.4, 7.56, 25.59], [1.18, 10.99, 26.07], [1.06, 5.66, 25.89], [4.29, 0.56, 26.13], [4.4, 5.87, 26.2], [3.83, 2.96, 26.53], [3.68, 8.84, 26.78], [1.72, 5.32, 27.23], [1.96, 10.49, 27.61], [3.37, 4.52, 27.21], [2.81, 9.25, 28.05], [1.79, 8.06, 28.16], [3.62, 9.46, 29.26], [3.41, 4.08, 28.93], [4.45, 6.31, 29.12], [1.26, 7.44, 29.79], [3.58, 5.28, 29.87], [2.25, 5.91, 30.26], [4.3, 4.65, 31.06], [9.34, 2.23, 7.48], [7.21, 1.4, 8.61], [8.7, 1.83, 8.72], [6.23, 0.32, 9.6], [9.33, 0.61, 9.51], [8.76, 2.98, 9.83], [8.45, 8.83, 9.8], [6.66, 10.3, 10.94], [8.27, 2.83, 11.51], [7.65, 9.06, 11.0], [6.75, 7.86, 11.42], [6.58, 2.09, 11.67], [8.52, 9.45, 12.28], [8.51, 4.29, 12.49], [9.25, 1.42, 12.7], [9.14, 6.68, 12.81], [5.93, 1.75, 13.03], [5.97, 7.38, 12.95], [8.27, 10.82, 13.38], [8.37, 5.52, 13.4], [6.61, 0.55, 13.67], [6.9, 5.91, 13.58], [6.03, 2.98, 13.92], [5.99, 8.8, 14.14], [8.92, 5.12, 14.78], [9.04, 10.4, 14.97], [5.07, 3.68, 15.31], [5.08, 9.19, 15.31], [9.04, 7.99, 15.64], [8.92, 2.23, 15.83], [5.98, 9.59, 16.48], [6.09, 4.31, 16.68], [6.89, 1.45, 17.0], [6.67, 6.72, 17.01], [8.36, 1.84, 17.2], [8.36, 7.35, 17.21], [5.94, 0.0, 17.6], [5.94, 5.52, 17.61], [9.09, 0.63, 17.8], [9.31, 5.91, 17.8], [8.51, 3.04, 18.13], [8.4, 8.8, 18.33], [6.5, 5.12, 18.98], [6.62, 10.4, 19.17], [7.49, 3.68, 19.5], [7.5, 9.19, 19.5], [6.62, 7.99, 19.83], [6.5, 2.23, 20.02], [8.4, 9.59, 20.67], [8.51, 4.31, 20.87], [9.31, 1.45, 21.2], [9.09, 6.72, 21.2], [5.94, 1.84, 21.39], [5.94, 7.35, 21.4], [8.36, 0.0, 21.8], [8.36, 5.52, 21.8], [6.67, 0.63, 21.99], [6.89, 5.91, 22.0], [6.09, 3.04, 22.33], [5.98, 8.8, 22.52], [8.92, 5.12, 23.17], [9.04, 10.4, 23.36], [5.07, 3.68, 23.69], [5.08, 9.19, 23.69], [9.04, 7.99, 24.03], [8.92, 2.23, 24.22], [6.01, 9.57, 24.88], [6.12, 4.44, 24.99], [6.93, 1.46, 25.49], [6.58, 6.9, 25.43], [8.41, 1.83, 25.61], [8.26, 7.65, 25.67], [6.0, 10.99, 26.04], [5.95, 5.61, 25.94], [9.16, 0.63, 26.19], [9.22, 5.96, 26.22], [8.61, 3.03, 26.55], [8.43, 8.81, 27.07], [6.58, 5.21, 27.28], [6.71, 10.55, 27.65], [8.29, 4.56, 27.41], [7.52, 9.38, 28.23], [6.58, 8.25, 28.63], [8.37, 9.89, 29.4], [8.79, 4.44, 29.11], [9.23, 6.86, 29.43], [5.87, 7.21, 29.94], [8.6, 5.62, 30.12], [7.09, 5.87, 30.26], [9.27, 5.26, 31.42], [0.75, 0.95, 42.01], [6.74, 8.39, 42.92], [5.17, 9.75, 41.44], [5.62, 1.15, 41.88], [3.67, 2.61, 41.04], [9.3, 10.55, 40.42], [7.27, 1.02, 39.96], [3.49, 8.9, 39.75], [1.67, 10.48, 38.88], [2.62, 1.8, 38.65], [5.41, 8.98, 37.98], [6.46, 0.33, 37.64], [4.48, 1.76, 36.81], [0.62, 9.75, 36.65], [8.31, 0.13, 35.81], [4.51, 8.0, 35.76], [2.51, 9.61, 34.75], [3.34, 1.11, 34.6], [6.45, 8.15, 34.07], [7.29, 10.47, 33.52], [5.63, 1.33, 33.6], [1.09, 8.81, 31.96], [4.57, 5.22, 32.78], [4.78, 7.82, 32.18], [5.59, 6.46, 42.01], [1.89, 2.88, 42.92], [0.33, 4.23, 41.44], [0.78, 6.67, 41.88], [8.51, 8.13, 41.04], [4.46, 5.04, 40.42], [2.43, 6.54, 39.96], [8.33, 3.39, 39.75], [6.51, 4.96, 38.88], [7.46, 7.31, 38.65], [0.57, 3.47, 37.98], [1.61, 5.84, 37.64], [9.39, 7.39, 36.96], [5.43, 4.15, 36.72], [3.48, 5.62, 35.91], [9.34, 2.5, 35.61], [7.43, 4.27, 35.06], [8.38, 6.67, 34.74], [1.33, 2.4, 33.57], [2.21, 4.9, 33.81], [0.33, 6.45, 32.81], [6.65, 3.46, 32.71], [8.87, 10.49, 31.24], [9.62, 1.96, 31.45]], "relaxed_positions_A": [[4.49, 2.23, 7.48], [2.36, 1.4, 8.61], [3.86, 1.83, 8.72], [1.39, 0.32, 9.6], [4.49, 0.61, 9.51], [3.91, 2.98, 9.83], [3.6, 8.83, 9.8], [1.82, 10.3, 10.94], [3.43, 2.83, 11.51], [2.81, 9.06, 11.0], [1.91, 7.86, 11.42], [1.74, 2.09, 11.67], [3.68, 9.45, 12.28], [3.67, 4.29, 12.49], [4.41, 1.42, 12.7], [4.3, 6.68, 12.81], [1.09, 1.75, 13.03], [1.13, 7.38, 12.95], [3.42, 10.82, 13.38], [3.52, 5.52, 13.4], [1.77, 0.55, 13.67], [2.06, 5.91, 13.58], [1.19, 2.98, 13.92], [1.15, 8.8, 14.14], [4.08, 5.12, 14.78], [4.19, 10.4, 14.97], [0.23, 3.68, 15.31], [0.24, 9.19, 15.31], [4.19, 7.99, 15.64], [4.08, 2.23, 15.83], [1.14, 9.59, 16.48], [1.25, 4.31, 16.68], [2.05, 1.45, 17.0], [1.82, 6.72, 17.01], [3.51, 1.84, 17.2], [3.52, 7.35, 17.21], [1.1, 0.0, 17.6], [1.09, 5.52, 17.61], [4.24, 0.63, 17.8], [4.47, 5.91, 17.8], [3.67, 3.04, 18.13], [3.56, 8.8, 18.33], [1.66, 5.12, 18.98], [1.77, 10.4, 19.17], [2.65, 3.68, 19.5], [2.66, 9.19, 19.5], [1.77, 7.99, 19.83], [1.66, 2.23, 20.02], [3.56, 9.59, 20.67], [3.67, 4.31, 20.87], [4.47, 1.45, 21.2], [4.24, 6.72, 21.2], [1.09, 1.84, 21.39], [1.1, 7.35, 21.4], [3.52, 0.0, 21.8], [3.51, 5.52, 21.8], [1.82, 0.63, 21.99], [2.05, 5.91, 22.0], [1.25, 3.04, 22.33], [1.14, 8.8, 22.52], [4.08, 5.12, 23.17], [4.19, 10.4, 23.36], [0.23, 3.68, 23.69], [0.24, 9.19, 23.69], [4.19, 7.99, 24.03], [4.08, 2.23, 24.22], [1.13, 9.59, 24.88], [1.25, 4.42, 24.99], [2.09, 1.46, 25.49], [1.75, 6.86, 25.26], [3.58, 1.82, 25.61], [3.43, 7.53, 25.61], [1.19, 10.99, 26.1], [1.09, 5.64, 25.89], [4.32, 0.62, 26.17], [4.43, 5.86, 26.2], [3.83, 3.03, 26.51], [3.69, 8.87, 26.73], [1.74, 5.29, 27.22], [1.98, 10.48, 27.63], [3.42, 4.55, 27.34], [2.85, 9.24, 28.03], [1.85, 8.04, 28.16], [3.7, 9.46, 29.21], [3.29, 4.07, 29.05], [4.48, 6.2, 29.07], [1.23, 7.52, 29.8], [3.56, 5.3, 29.94], [2.29, 6.04, 30.32], [4.28, 4.69, 31.14], [9.34, 2.23, 7.48], [7.21, 1.4, 8.61], [8.7, 1.83, 8.72], [6.23, 0.32, 9.6], [9.33, 0.61, 9.51], [8.76, 2.98, 9.83], [8.45, 8.83, 9.8], [6.66, 10.3, 10.94], [8.27, 2.83, 11.51], [7.65, 9.06, 11.0], [6.75, 7.86, 11.42], [6.58, 2.09, 11.67], [8.52, 9.45, 12.28], [8.51, 4.29, 12.49], [9.25, 1.42, 12.7], [9.14, 6.68, 12.81], [5.93, 1.75, 13.03], [5.97, 7.38, 12.95], [8.27, 10.82, 13.38], [8.37, 5.52, 13.4], [6.61, 0.55, 13.67], [6.9, 5.91, 13.58], [6.03, 2.98, 13.92], [5.99, 8.8, 14.14], [8.92, 5.12, 14.78], [9.04, 10.4, 14.97], [5.07, 3.68, 15.31], [5.08, 9.19, 15.31], [9.04, 7.99, 15.64], [8.92, 2.23, 15.83], [5.98, 9.59, 16.48], [6.09, 4.31, 16.68], [6.89, 1.45, 17.0], [6.67, 6.72, 17.01], [8.36, 1.84, 17.2], [8.36, 7.35, 17.21], [5.94, 0.0, 17.6], [5.94, 5.52, 17.61], [9.09, 0.63, 17.8], [9.31, 5.91, 17.8], [8.51, 3.04, 18.13], [8.4, 8.8, 18.33], [6.5, 5.12, 18.98], [6.62, 10.4, 19.17], [7.49, 3.68, 19.5], [7.5, 9.19, 19.5], [6.62, 7.99, 19.83], [6.5, 2.23, 20.02], [8.4, 9.59, 20.67], [8.51, 4.31, 20.87], [9.31, 1.45, 21.2], [9.09, 6.72, 21.2], [5.94, 1.84, 21.39], [5.94, 7.35, 21.4], [8.36, 0.0, 21.8], [8.36, 5.52, 21.8], [6.67, 0.63, 21.99], [6.89, 5.91, 22.0], [6.09, 3.04, 22.33], [5.98, 8.8, 22.52], [8.92, 5.12, 23.17], [9.04, 10.4, 23.36], [5.07, 3.68, 23.69], [5.08, 9.19, 23.69], [9.04, 7.99, 24.03], [8.92, 2.23, 24.22], [6.0, 9.59, 24.86], [6.13, 4.41, 24.97], [6.94, 1.44, 25.49], [6.6, 6.85, 25.35], [8.42, 1.83, 25.62], [8.27, 7.58, 25.65], [6.01, 10.97, 26.09], [5.98, 5.58, 25.93], [9.19, 0.64, 26.2], [9.25, 5.92, 26.21], [8.62, 3.05, 26.54], [8.44, 8.83, 26.9], [6.61, 5.19, 27.26], [6.7, 10.48, 27.65], [8.33, 4.55, 27.47], [7.54, 9.26, 28.15], [6.54, 8.07, 28.32], [8.35, 9.59, 29.34], [8.78, 4.38, 29.17], [9.3, 6.79, 29.3], [5.89, 7.25, 29.81], [8.64, 5.65, 30.12], [7.13, 5.93, 30.22], [9.29, 5.38, 31.43], [0.78, 1.04, 42.18], [6.77, 8.49, 43.08], [5.2, 9.85, 41.6], [5.65, 1.25, 42.05], [3.7, 2.71, 41.21], [9.33, 10.65, 40.58], [7.3, 1.12, 40.12], [3.52, 9.0, 39.92], [1.7, 10.57, 39.05], [2.65, 1.89, 38.81], [5.44, 9.08, 38.14], [6.49, 0.42, 37.8], [4.53, 1.9, 37.04], [0.7, 9.8, 36.81], [8.43, 0.27, 36.14], [4.5, 8.13, 35.87], [2.54, 9.76, 34.88], [3.49, 1.23, 34.79], [6.43, 8.2, 34.16], [7.32, 10.55, 33.94], [5.72, 1.45, 33.69], [1.17, 8.83, 32.04], [4.66, 5.36, 32.82], [4.9, 7.94, 32.1], [5.62, 6.56, 42.18], [1.92, 2.97, 43.08], [0.36, 4.33, 41.6], [0.81, 6.76, 42.05], [8.54, 8.23, 41.21], [4.49, 5.13, 40.58], [2.46, 6.64, 40.12], [8.36, 3.48, 39.92], [6.54, 5.06, 39.05], [7.49, 7.41, 38.81], [0.6, 3.57, 38.14], [1.64, 5.94, 37.8], [9.4, 7.45, 37.06], [5.47, 4.28, 36.85], [3.5, 5.75, 36.08], [9.43, 2.59, 35.79], [7.48, 4.34, 35.17], [8.4, 6.75, 34.82], [1.53, 2.62, 33.89], [2.28, 5.11, 33.91], [0.37, 6.55, 32.91], [6.75, 3.53, 32.78], [8.98, 10.74, 31.92], [9.75, 2.14, 31.83]], "largest_force_eV_per_A": 0.058}, "notes_on_the_results": {"warnings": ["Alone, the slab of GaPO₄ has states deep in its gap, as a face that isn't fully reconstructed does. Its bare levels, the dipole and the work may therefore be far from a real surface's, and so may the line-up where the crystals hardly bond.", "The joined cell has rearranged, moving an atom of Ga in GaPO₄ by 1.3 Å, and another search could end elsewhere.", "Alone, the slab of GaPO₄ has rearranged, moving an atom of O by 1.8 Å. Its bare levels are that slab's, and the work is measured against it.", "Alone, the slab of Cu₂GeTe₃ has rearranged, moving an atom of Ge by 1.3 Å. Its bare levels are that slab's, and the work is measured against it.", "The comparison with measurements had each search's own bare slabs and joined cell, so it doesn't test a work that is found this way."]}, "run_times": ["structure search with the learned potential PET-MAD and D3 (228 atoms): 1,272 s on 16 vCPUs (AMD EPYC).", "r²SCAN+rVV10 potentials and edges of a bulk crystal in our DFT code (18 atoms): 11 s on 16 vCPUs (AMD EPYC).", "HSE06 band edges of a bulk crystal in our DFT code (18 atoms): 16 s on 16 vCPUs (AMD EPYC).", "r²SCAN+rVV10 relaxation of a slab in our DFT code, 3 runs (48 to 228 atoms): 110 to 1,857 s each on 16 vCPUs (Intel Xeon).", "r²SCAN+rVV10 single point of a slab in our DFT code (228 atoms): 526 s on 60 vCPUs (AMD EPYC).", "r²SCAN+rVV10 single point of a slab in our DFT code, 2 runs (48 to 180 atoms): 109 to 643 s each on 16 vCPUs (Intel Xeon).", "r²SCAN+rVV10 single point of the table's slab in our DFT code (180 atoms): 221 s on 16 vCPUs (AMD EPYC).", "r²SCAN+rVV10 single point of a slab in our DFT code, 3 runs (180 to 228 atoms): 103 to 1,007 s each on 32 vCPUs (AMD EPYC, Intel Xeon).", "r²SCAN+rVV10 single point of a slab in our DFT code (48 atoms): 212 s on 8 vCPUs (Intel Xeon).", "potentials and band edges of a bulk crystal in our DFT code, in r²SCAN+rVV10 (18 atoms): 6 s on 16 vCPUs (AMD EPYC).", "search of a film's placings with the learned potential PET-MAD and D3 (228 atoms): 181 s on 16 vCPUs (AMD EPYC).", "r²SCAN+rVV10 relaxation of a slab in our DFT code (228 atoms): 662 s on 32 vCPUs (AMD EPYC).", "HSE06 band edges of GaPO₄, at listed points and over the zone, in our DFT code (18 atoms): 26 s on 16 vCPUs (AMD EPYC)."]}